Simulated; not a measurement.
{"series": "N at the grain boundaries of W (bcc)", "what_changes": "the boundary", "about": "These values are gathered from the members' own records, and the series may have further members that aren't given here. A pair of members is compared in the methods that have both. The methods disagree on it if two put it in opposite orders, each by more than any stated margin, and it's otherwise too close to tell if one is within that margin. Signs are counted likewise. A percentage is null where the mean size is within the margin. Agreement between methods doesn't show that they're right.", "quantities": [{"quantity": "segregation energy, in eV: the guest's lowest form at the boundary less its lowest in the bulk, so negative where it's bound", "methods_and_checks": ["r²SCAN relaxations, from a learned potential's search, with the other methods as single points on those structures, scaled to their own lattices. They're at 0 K, with one guest in a small periodic cell. In our tests on 14 cases in metals, twice the area moved the lowest segregation energy by 0.04 eV on average (6% of the mean size, and at most 0.20 eV), and the change in the work of separation by 0.05 eV on average (5% of the mean size, and at most 0.39 eV). Harder searches on other potentials found a form over 0.05 eV lower, in the bulk or at the boundary, in none of 40 random cases, and on the faces in 1 of 40. This sort missed its lab check, of segregation energies in metals. Differences between guests' enthalpies in one metal were off by 0.43 eV, or 139% of their measured size. The median of three of our higher-energy boundaries stood for a polycrystal. Ours is the lowest site's energy at 0 K, while a measurement is made hot, and averages over many sites."], "members": [{"member": "Σ3 (112)[1-10] symmetric tilt boundary", "r²SCAN": -1.84, "PBEsol": -1.82, "RPBE": -1.68}, {"member": "Σ3 (110) twist boundary", "r²SCAN": -1.71, "PBEsol": -1.67, "RPBE": -1.56}, {"member": "Σ5 (310)[001] symmetric tilt boundary", "r²SCAN": -2.39, "PBEsol": -2.38, "RPBE": -2.27}, {"member": "Σ13 (510)[001] symmetric tilt boundary", "r²SCAN": -2.71, "PBEsol": -2.56, "RPBE": -2.51}, {"member": "Σ7 (321)[-111] symmetric tilt boundary", "r²SCAN": -2.3, "PBEsol": -2.25, "RPBE": -2.14}, {"member": "Σ3 (111)[1-10] symmetric tilt boundary", "r²SCAN": -3.28, "PBEsol": -3.17, "RPBE": -2.97}, {"member": "Σ9 (114)[1-10] symmetric tilt boundary", "r²SCAN": -2.61, "PBEsol": -2.53, "RPBE": -2.42}, {"member": "Σ19 (116)[1-10] symmetric tilt boundary", "r²SCAN": -2.78, "PBEsol": -2.69, "RPBE": -2.57}, {"member": "Σ17 (530)[001] symmetric tilt boundary", "r²SCAN": -2.59, "PBEsol": -2.49, "RPBE": -2.37}, {"member": "Σ5 (210)[001] symmetric tilt boundary", "r²SCAN": -2.95, "PBEsol": -2.84, "RPBE": -2.76}], "agreement": {"margin": 0.05, "all methods": {"on_each_member's_sign": {"agree": 10, "disagree": 0}, "on_each_pair's_order": {"agree": 43, "disagree": 0, "too_close_to_tell": 2}}, "PBEsol against r²SCAN": {"on_each_member's_sign": {"agree": 10, "disagree": 0}, "on_each_pair's_order": {"agree": 43, "disagree": 0, "too_close_to_tell": 2}, "mean_difference": 0.076, "mean_absolute_difference_as_percent_of_the_mean_size": 3.0, "mean_absolute_difference_in_changes_between_members_as_percent_of_their_mean_size": 9.5}, "RPBE against r²SCAN": {"on_each_member's_sign": {"agree": 10, "disagree": 0}, "on_each_pair's_order": {"agree": 44, "disagree": 0, "too_close_to_tell": 1}, "mean_difference": 0.191, "mean_absolute_difference_as_percent_of_the_mean_size": 7.6, "mean_absolute_difference_in_changes_between_members_as_percent_of_their_mean_size": 10.2}}}, {"quantity": "change in the ideal work of separation, in eV for each guest, when the boundary is parted into two free faces, with the guest in its lowest form on or just under either face", "methods_and_checks": ["r²SCAN relaxations, from a learned potential's search, with the other methods as single points on those structures, scaled to their own lattices. They're at 0 K, with one guest in a small periodic cell. In our tests on 14 cases in metals, twice the area moved the lowest segregation energy by 0.04 eV on average (6% of the mean size, and at most 0.20 eV), and the change in the work of separation by 0.05 eV on average (5% of the mean size, and at most 0.39 eV). Harder searches on other potentials found a form over 0.05 eV lower, in the bulk or at the boundary, in none of 40 random cases, and on the faces in 1 of 40. This sort passed its lab check, of the sign of a guest's effect on cohesion in metals. Most of those measurements are loose, and the size of the change is unchecked."], "members": [{"member": "Σ3 (112)[1-10] symmetric tilt boundary", "r²SCAN": -1.21, "PBEsol": -1.04, "RPBE": -1.38}, {"member": "Σ3 (110) twist boundary", "r²SCAN": -1.78, "PBEsol": -1.57, "RPBE": -1.79}, {"member": "Σ5 (310)[001] symmetric tilt boundary", "r²SCAN": -1.58, "PBEsol": -1.34, "RPBE": -1.6}, {"member": "Σ13 (510)[001] symmetric tilt boundary", "note": "The host's moves on the faces count from a stored cell, which moves by up to 0.3 Å with no guest.", "r²SCAN": -1.29, "PBEsol": -1.25, "RPBE": -1.22}, {"member": "Σ7 (321)[-111] symmetric tilt boundary", "r²SCAN": -1.22, "PBEsol": -1.02, "RPBE": -1.29}, {"member": "Σ3 (111)[1-10] symmetric tilt boundary", "r²SCAN": 0.2, "PBEsol": 0.24, "RPBE": 0.0}, {"member": "Σ9 (114)[1-10] symmetric tilt boundary", "r²SCAN": -1.38, "PBEsol": -1.24, "RPBE": -1.37}, {"member": "Σ19 (116)[1-10] symmetric tilt boundary", "note": "In r²SCAN, on the faces, the cell without the guest is magnetic, which may be an artefact.", "r²SCAN": -1.1, "PBEsol": -1.07, "RPBE": -1.09}, {"member": "Σ17 (530)[001] symmetric tilt boundary", "r²SCAN": -1.28, "PBEsol": -1.15, "RPBE": -1.41}, {"member": "Σ5 (210)[001] symmetric tilt boundary", "r²SCAN": -1.19, "PBEsol": -1.02, "RPBE": -1.25}], "agreement": {"margin": 0.05, "all methods": {"on_each_member's_sign": {"agree": 9, "disagree": 0, "too_close_to_tell": 1}, "on_each_pair's_order": {"agree": 31, "disagree": 3, "too_close_to_tell": 11}}, "PBEsol against r²SCAN": {"on_each_member's_sign": {"agree": 10, "disagree": 0}, "on_each_pair's_order": {"agree": 37, "disagree": 0, "too_close_to_tell": 8}, "mean_difference": 0.137, "mean_absolute_difference_as_percent_of_the_mean_size": 11.2, "mean_absolute_difference_in_changes_between_members_as_percent_of_their_mean_size": 18.0}, "RPBE against r²SCAN": {"on_each_member's_sign": {"agree": 9, "disagree": 0, "too_close_to_tell": 1}, "on_each_pair's_order": {"agree": 35, "disagree": 2, "too_close_to_tell": 8}, "mean_difference": -0.057, "mean_absolute_difference_as_percent_of_the_mean_size": 6.1, "mean_absolute_difference_in_changes_between_members_as_percent_of_their_mean_size": 20.6}}}]}